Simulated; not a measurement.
{"series": "A film of a polar (Pca2₁) fluorite-type crystal (001), 8 cation planes thick, at the polar bulk's lattice, between RhAl(110) electrodes, polarised upwards, with one O moved from the film's outermost layer into the electrode at the bottom face", "what_changes": "the film", "about": "These values are gathered from the members' own records, and the series may have further members that aren't given here. A pair of members is compared in the methods that have both. The methods disagree on it if two put it in opposite orders, each by more than any stated margin, and it's otherwise too close to tell if one is within that margin. Signs are counted likewise. A percentage is null where the mean size is within the margin. Agreement between methods doesn't show that they're right.", "quantities": [{"quantity": "the energy to make the defect, in eV", "methods_and_checks": ["Each is a shorted, periodic stack at 0 K, relaxed in r²SCAN+rVV10 in VASP from one domain, with interfaces that the learned potential PET-MAD proposed. The other methods are single points on that structure. The electrodes are strained onto the film, by amounts and in cells that can differ between members. An alloy is one ordered arrangement. A stack with an electrode of pure Fe, Co or Ni has collinear spin, and any other has no spin, even if it's magnetic. A defect can trade electrons with the electrodes, and a charged one is then a sheet of charge, which can cost more than a dilute one would. Against measurements of which electrode takes more oxygen from Hf₀.₅Zr₀.₅O₂, three of four pairs are in the right order, which just misses our mark. TiN rightly comes before RuO₂, Mo and Pt, but W wrongly comes after Pt, by 0.3 eV (9%). Faces of nearly the same energy can have very different barriers, and the search can miss a lower one. Between HfO₂, Hf₀.₅Zr₀.₅O₂ and ZrO₂ on one electrode, beyond the usual shift between those films, 30% of the barriers differed by over 0.25 eV (14% of their mean), and the worst by 2.5 eV, which can reverse the change on switching. So such a difference may come from the face that was found, and not from the film or electrode."], "members": [{"member": "HfO₂", "note": "There is one in 79 Å², and the emptied site is -1.2 Å above the bottom cation plane and the atom is -3.7 Å above the bottom cation plane. Its cell has 79 Å², with an electrode strained by up to 3%. It has doubts on a distorted electrode.", "r²SCAN+rVV10": 2.06, "PBEsol": 1.98, "LDA": 1.74, "RPBE": 2.39}, {"member": "Hf₀.₅Zr₀.₅O₂", "note": "There is one in 79 Å², and the emptied site is -1.7 Å above the bottom cation plane and the atom is -3.8 Å above the bottom cation plane. Its cell has 79 Å², with an electrode strained by up to 4%. It has doubts on a distorted electrode and the k-mesh.", "r²SCAN+rVV10": 1.36, "PBEsol": 1.28, "LDA": 1.09, "RPBE": 1.59}, {"member": "ZrO₂", "note": "There is one in 80 Å², and the emptied site is -1.1 Å above the bottom cation plane and the atom is -3.1 Å above the bottom cation plane. Its cell has 80 Å², with an electrode strained by up to 4%. It has doubts on a defect that left its place.", "r²SCAN+rVV10": 1.39, "PBEsol": 1.34, "LDA": 1.11, "RPBE": 1.85}], "agreement": {"margin": 0.05, "all methods": {"on_each_member's_sign": {"agree": 3, "disagree": 0}, "on_each_pair's_order": {"agree": 2, "disagree": 0, "too_close_to_tell": 1}}, "PBEsol against r²SCAN+rVV10": {"on_each_member's_sign": {"agree": 3, "disagree": 0}, "on_each_pair's_order": {"agree": 2, "disagree": 0, "too_close_to_tell": 1}, "mean_difference": -0.07, "mean_absolute_difference_as_percent_of_the_mean_size": 4.4, "mean_absolute_difference_in_changes_between_members_as_percent_of_their_mean_size": 4.3}, "LDA against r²SCAN+rVV10": {"on_each_member's_sign": {"agree": 3, "disagree": 0}, "on_each_pair's_order": {"agree": 2, "disagree": 0, "too_close_to_tell": 1}, "mean_difference": -0.29, "mean_absolute_difference_as_percent_of_the_mean_size": 18.1, "mean_absolute_difference_in_changes_between_members_as_percent_of_their_mean_size": 7.1}, "RPBE against r²SCAN+rVV10": {"on_each_member's_sign": {"agree": 3, "disagree": 0}, "on_each_pair's_order": {"agree": 2, "disagree": 0, "too_close_to_tell": 1}, "mean_difference": 0.34, "mean_absolute_difference_as_percent_of_the_mean_size": 21.2, "mean_absolute_difference_in_changes_between_members_as_percent_of_their_mean_size": 32.9}}}]}